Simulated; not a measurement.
{"formula": "Ni12AgSb3", "space_group": "P4/mmm", "property": "Bader charges", "method": {"name": "r²SCAN, with Bader's analysis of the density", "program": "our DFT code", "known_error": "In our tests on over 100 crystals, our DFT code's and VASP's mean charges of an element differed by 0.01 e in the median, and by about 0.3 e at most, in perchlorates, where our DFT code's match a calculation with all the electrons."}, "notes": ["Sites are numbered by element in the order of the structure's list, and are given only where an element's atoms differ by 0.05 e or more.", "A Bader charge is not an oxidation state: in a salt it's usually smaller, and in an alloy it also counts how the atoms share the space.", "Our own script averages the atoms' charges, and gives any maximum of the density on a bond between two like atoms of a non-metal or metalloid to those atoms.", "Electrons between the atoms, as in an electride, count as an atom's unless the density has a maximum there.", "The values leave out spin–orbit coupling.", "The remaining notes are on the crystal's structure and ground state.", "r²SCAN can give a metal moments that are too large, or that the real one lacks, and can choose the wrong order."], "caution": "The crystal's structure or ground state is in some doubt; see the notes after the results.", "values": {"mean_charges_e": {"Ni": -0.07, "Ag": -0.17, "Sb": 0.33}, "charges_of_unlike_sites_e": {"Ni1": 0.08, "Ni2": -0.1, "Ni3": -0.12, "Ni4": -0.04, "Ni5": -0.1}, "mean_basin_volumes_Å3": {"Ni": 11.4, "Ag": 14.6, "Sb": 16.1}}, "structure": {"cell": {"a": 3.691, "c": 14.64}, "sites": [["Ni", "1a", 0, 0, 0], ["Ni", "1b", 0, 0, 0.5], ["Ni", "2g", 0, 0, 0.2537], ["Ni", "4i", 0, 0.5, 0.1238], ["Ni", "4i", 0, 0.5, 0.3748], ["Ag", "1c", 0.5, 0.5, 0], ["Sb", "1d", 0.5, 0.5, 0.5], ["Sb", "2h", 0.5, 0.5, 0.2446]], "relaxed_in": "r²SCAN", "starting_structure": "a guess, made by putting other elements into a known structure and scaling its cell"}, "ground_state": {"method": "r²SCAN", "program": "our DFT code", "energy_above_hull_meV_per_atom": 84, "magnetic_order": "ferromagnetic", "kind_of_order_is_decided_in_this_method": false}, "notes_on_the_results": {"notes": ["The remaining notes are on the crystal's structure and ground state.", "The magnetic order is undecided, since the lowest states are too close to rank with confidence."]}, "run_times": {"this_property": ["Our DFT code, r²SCAN single point with Bader charges (16 atoms, 1,296 k-points, spin-polarised): 2.7 min on 16 vCPUs (Intel Xeon)."]}}